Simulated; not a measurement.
{"formula": "LaPt2Al4", "space_group": "Pnma", "property": "orbital make-up of the electronic states", "method": {"name": "r²SCAN, with Löwdin's projections of the states", "program": "our DFT code", "known_error": "In our tests on 61 crystals, our DFT code and VASP agreed within 0.05 eV on a centre and 1 point on a share nine times in ten, but another choice of orbitals often changes a share by 10 to 60% of itself, and typically moves a centre by 0.1 eV, or by 0.3 for an early metal's d and 0.7 for a metal's p."}, "notes": ["Our DFT code projects the states on free atoms' orbitals, made orthogonal by Löwdin's method, and our own script averages over energy, so counts and shares are approximate.", "A shell's centre is the mean energy of the middle 80% of its filled states, over all its element's atoms, and its marks are the means around their 10% and 90% points. Its count includes its share of the bonds, so a formally empty shell has one too.", "Energies are from the Fermi level, and states are counted down to −12 eV, or −17 for La 5d and Al 3p. A shell may have gaps between its marks, so its centre is a mean and needn't be a level. Weight in a distant band can pull a mark far out, and the centre too.", "Densities of states are of both spins, and are converged to about 5%, except beside narrow peaks and in dips. Those at the Fermi level are averaged over about 0.1 eV, so beside a steep edge they take in its tail.", "The rest of the states lies in shells that aren't named, such as most elements' outer s, or in no orbital, as between the atoms. Most metals' empty p shells aren't projected on, so their neighbours' counts and shares take in part of that weight.", "The d shell of La is wide enough to take in part of the neighbours' states, so its weight in the filled states and at the Fermi level can be too high.", "The f shell of La is empty in the free atom, so its count is mixed in from other states, and its weight in the filled states and at the Fermi level depends much on the projection.", "These states are calculated without spin–orbit coupling, which would split Pt 5d."], "structure": {"cell": {"a": 17.334, "b": 4.229, "c": 7.157}, "sites": [["La", "4c", 0.1157, 0.25, 0.0133], ["Pt", "4c", 0.2346, 0.25, 0.5461], ["Pt", "4c", 0.4622, 0.25, 0.8294], ["Al", "4c", 0.0948, 0.25, 0.4969], ["Al", "4c", 0.2968, 0.25, 0.2325], ["Al", "4c", 0.3105, 0.25, 0.8484], ["Al", "4c", 0.4584, 0.25, 0.2111]], "relaxed_in": "r²SCAN", "starting_structure": "a guess, made by putting other elements into another crystal's structure, and relaxing or resizing it with learned potentials"}, "values": {"filled_shells": {"La 5d": {"electrons_per_atom": 2.2, "centre_eV": -2.25, "lower_mark_eV": -6.0, "upper_mark_eV": -0.3}, "La 4f": {"electrons_per_atom": 0.2, "centre_eV": -1.69, "lower_mark_eV": -4.8, "upper_mark_eV": -0.2}, "Pt 5d": {"electrons_per_atom": 9.0, "centre_eV": -4.16, "lower_mark_eV": -5.8, "upper_mark_eV": -2.5}, "Al 3p": {"electrons_per_atom": 2.1, "centre_eV": -3.63, "lower_mark_eV": -7.8, "upper_mark_eV": -0.6}}, "states_at_the_fermi_level_per_eV_per_atom": 0.35, "mean_states_per_eV_per_atom_in_ranges_from_the_fermi_level": {"−1.5 to 0 eV": 0.46, "−0.3 to 0 eV": 0.39, "0 to 0.3 eV": 0.35, "0 to 1.5 eV": 0.3}, "shares_at_the_fermi_level_percent": {"Al 3p": 45, "La 5d": 24, "Pt 5d": 13, "La 4f": 4, "the rest": 15}, "states_at_the_fermi_level_per_eV_per_atom_of_its_element": {"La 5d": 0.58, "La 4f": 0.085, "Pt 5d": 0.16, "Al 3p": 0.27}}, "ground_state": {"method": "r²SCAN", "program": "our DFT code", "energy_above_hull_meV_per_atom": 0, "magnetic_order": "none"}, "notes_on_the_results": {"notes": ["Within 1.5 eV of the Fermi level the density of states, per eV and atom and averaged over about 0.1 eV, is highest (0.55) at −1.20 eV. Within 1.5 eV of the Fermi level it is lowest (0.25) at +1.25 eV."]}, "run_times": {"this_property": ["Our DFT code, r²SCAN single point with density of states (28 atoms, 135 k-points, 576-point k-mesh for the density of states): 87 s on 16 vCPUs (AMD EPYC)."]}}